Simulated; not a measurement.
{"material": "amorphous Si₅₂Ta₃₇La₁₁ oxynitride with 26% N", "family": "silicate, aluminate and oxynitride glasses", "design": {"Al": 0, "Mg": 0, "Sr": 0, "La": 11, "Y": 0, "Sc": 0, "Ta": 37, "Ti": 0, "nitrogen": 26}, "nominal_atomic_percent": {"Si": 18.02, "Ta": 12.82, "La": 3.81, "O": 48.35, "N": 16.99}, "method": "One small cell of this glass, which a learned potential quenched from the melt. r²SCAN in the DFT code relaxed the atoms without spin, in a cell whose volume the potential had set, and HSE06 was run on the result. A gap lies between a cell's highest filled and lowest empty levels at Γ, so tail and defect states count. The formation energy is from the elements' crystals and O₂ and N₂ molecules, with no correction. The quench is many orders of magnitude faster than any real melt's, and the glass has no hydrogen or pores, so a deposited film may be denser or lighter. This composition may crystallise, unmix or lose nitrogen when it is really melted.", "check_against_measurements": "None of these values has been checked against measurements.", "atoms_in_the_cell": {"La": 3, "N": 13, "O": 38, "Si": 14, "Ta": 10}, "shows_crystalline_order": false, "formation_energy_ev_per_atom": -2.459, "r2scan_gap_ev": 2.667, "hse06_gap_ev": 3.539, "relaxation": {"converged": true, "steps": 13, "energy_change_ev": -0.438, "largest_force_left_ev_per_angstrom": 0.041}, "structure_from_the_learned_potential": {"cubic_cell_side_angstrom": 10.38, "positions_angstrom": {"La": [[3.123, 2.412, 2.635], [1.888, 5.533, 4.626], [5.595, 5.249, 2.427]], "N": [[4.306, 9.25, 9.524], [3.687, 9.76, 1.851], [3.597, 9.791, 4.701], [0.157, 6.359, 1.032], [1.897, 0.203, 10.166], [6.724, 7.504, 6.362], [0.11, 9.846, 8.009], [1.363, 4.427, 2.288], [1.49, 4.552, 9.356], [7.796, 3.473, 3.026], [2.707, 10.379, 7.324], [9.857, 4.862, 4.254], [8.28, 6.494, 2.484]], "O": [[0.682, 9.496, 4.841], [6.987, 5.568, 4.61], [8.809, 3.024, 6.293], [1.748, 1.41, 4.91], [1.363, 2.085, 8.187], [7.745, 9.642, 7.929], [5.944, 7.996, 3.431], [6.939, 0.868, 3.223], [9.311, 7.624, 5.152], [2.376, 4.067, 6.611], [4.004, 4.175, 4.388], [3.364, 6.914, 3.28], [4.944, 5.423, 6.877], [9.439, 3.539, 0.909], [4.048, 1.85, 5.899], [8.739, 2.552, 8.993], [0.368, 9.075, 1.61], [3.562, 4.075, 0.919], [6.078, 4.457, 0.316], [9.415, 0.908, 4.116], [1.116, 0.857, 2.516], [6.319, 3.278, 6.079], [5.336, 9.801, 7.005], [7.466, 9.684, 5.26], [5.372, 2.775, 2.282], [6.119, 2.533, 8.678], [7.375, 5.192, 7.832], [8.756, 8.573, 10.13], [8.433, 9.019, 3.023], [9.419, 7.607, 7.766], [5.691, 6.871, 8.939], [4.239, 1.436, 0.263], [9.815, 0.945, 0.448], [1.51, 7.13, 6.233], [7.399, 1.873, 0.822], [3.359, 6.683, 0.009], [3.771, 3.381, 8.467], [3.596, 7.758, 7.771]], "Si": [[6.197, 6.312, 7.458], [0.628, 0.531, 4.092], [9.101, 8.989, 8.583], [3.989, 9.373, 7.809], [1.449, 0.465, 8.451], [8.865, 2.228, 0.185], [4.221, 7.52, 9.3], [6.789, 9.152, 6.706], [2.114, 3.544, 8.18], [3.569, 10.277, 0.275], [0.724, 0.154, 1.028], [3.02, 0.595, 5.721], [8.085, 10.36, 3.893], [6.897, 2.231, 2.335]], "Ta": [[1.928, 5.367, 0.54], [7.6, 7.4, 4.322], [9.782, 4.869, 2.229], [4.401, 3.709, 6.168], [9.314, 7.821, 1.409], [7.545, 3.318, 7.712], [8.226, 4.078, 4.748], [4.902, 3.154, 10.072], [0.216, 8.347, 6.373], [4.099, 8.678, 3.321]]}}, "structure_relaxed_by_dft": {"cubic_cell_side_angstrom": 10.38, "positions_angstrom": {"La": [[3.134, 2.433, 2.594], [1.854, 5.536, 4.624], [5.942, 5.344, 2.269]], "N": [[4.301, 9.266, 9.521], [3.663, 9.78, 1.897], [3.547, 9.755, 4.792], [0.217, 6.338, 1.081], [1.893, 0.189, 10.214], [6.721, 7.533, 6.366], [0.135, 9.805, 8.037], [1.379, 4.31, 2.275], [1.529, 4.599, 9.378], [7.879, 3.503, 2.972], [2.713, 0.065, 7.37], [9.891, 4.875, 4.22], [8.193, 6.52, 2.425]], "O": [[0.652, 9.493, 4.851], [7.083, 5.59, 4.648], [8.77, 3.023, 6.274], [1.68, 1.423, 4.952], [1.344, 2.106, 8.278], [7.758, 9.651, 7.968], [5.815, 7.864, 3.473], [6.922, 0.926, 3.274], [9.296, 7.555, 5.108], [2.409, 4.048, 6.672], [3.976, 4.197, 4.36], [3.013, 7.043, 3.284], [4.951, 5.435, 6.812], [9.47, 3.535, 0.8], [4.01, 1.872, 5.826], [8.736, 2.508, 8.948], [0.302, 9.09, 1.696], [3.61, 4.096, 0.852], [6.174, 4.456, 0.194], [9.383, 0.923, 4.116], [1.099, 0.887, 2.547], [6.281, 3.266, 6.115], [5.356, 9.861, 7.029], [7.45, 9.685, 5.285], [5.445, 2.827, 2.172], [6.116, 2.465, 8.664], [7.359, 5.171, 7.789], [8.788, 8.483, 10.122], [8.326, 9.018, 3.058], [9.374, 7.612, 7.711], [5.706, 6.88, 8.919], [4.222, 1.42, 0.292], [9.815, 0.915, 0.451], [1.471, 7.098, 6.289], [7.439, 1.842, 0.821], [3.394, 6.724, 10.362], [3.788, 3.368, 8.558], [3.664, 7.805, 7.717]], "Si": [[6.177, 6.313, 7.437], [0.595, 0.53, 4.109], [9.118, 8.96, 8.587], [3.995, 9.424, 7.811], [1.427, 0.466, 8.494], [8.886, 2.202, 0.135], [4.236, 7.544, 9.255], [6.788, 9.178, 6.757], [2.148, 3.535, 8.235], [3.574, 10.258, 0.313], [0.715, 0.138, 1.078], [2.98, 0.618, 5.736], [8.059, 10.368, 3.909], [6.946, 2.242, 2.321]], "Ta": [[2.037, 5.359, 0.554], [7.545, 7.476, 4.364], [9.846, 4.776, 2.201], [4.381, 3.721, 6.117], [9.344, 7.736, 1.401], [7.517, 3.307, 7.696], [8.291, 4.091, 4.734], [4.983, 3.1, 10.093], [0.184, 8.315, 6.351], [3.989, 8.659, 3.367]]}}, "run_times": ["a learned potential's quench at 7 K/ps in LAMMPS, 4 melts to a run, 4 runs (398 to 401 atoms): 4,257 to 4,298 s each on 4 vCPUs (AMD EPYC).", "a learned potential's quench of 6 small cells in LAMMPS (78 atoms): 210 s on 4 vCPUs (AMD EPYC).", "r²SCAN relaxation, 6 runs (78 to 81 atoms): 30 to 137 s each on 16 vCPUs (AMD EPYC).", "r²SCAN single point, 6 runs (78 to 81 atoms): 5 to 10 s each on 16 vCPUs (AMD EPYC, Intel Xeon).", "HSE06 single point, 6 runs (78 to 81 atoms): 12 to 32 s each on 16 vCPUs (AMD EPYC, Intel Xeon)."]}